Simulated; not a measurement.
{"what": "One Ar atom of 50 eV hits Si(100)-(2×1), with one F on each dimer atom, at 55° from the normal, as an ion from a plasma would", "aimed_at": "point 1 of an evenly scattered sequence, travelling at 198° from the x axis", "series": "Other records change one of the energy, the projectile, the angle, the aim and the surface.", "method": "Born–Oppenheimer dynamics on r²SCAN forces from plane-wave PAW DFT in VASP, at a cutoff of 400 eV, with the PAW files Si_GW, H_GW, F_GW_new and Ar_GW, the Γ point, Gaussian smearing of 0.08 eV and no dipole correction. Our script moved the atoms by velocity Verlet, with a varying time step. The slab was relaxed in r²SCAN, to forces of 0.02 eV/Å, and starts at rest, with no thermal or zero-point motion. The Ar arrives as a neutral atom with 50 eV far from the surface, and stands for an ion that has been neutralised on its way in. The atoms at the slab's back are on weak springs, with friction and a mass of at least 16 daltons, so that they take up the shock as a deep solid would. Atoms over 6.1 Å to the side of the first contact have a weaker friction, which takes up what would have spread sideways, unless the projectile has touched them or they're off their sites. Spin-polarised states are tried as atoms come loose. They're also tried every 70 steps while a bond is broken. From 224 fs on, up to 32 more trials come every four steps while a recoil of B, C, N, O, S, Se, Mo or W that has been torn from its bonds has no moment, or has come back with a high spin (when a lower one is tried), and up to 20 of them every ten steps while a bond is broken and there's no spin. A torn recoil counts as loose. If a trial's state is lower, and the atom or group that gains the moment is loose, that gets the difference back as motion, having been pulled back by too high a state. Otherwise the difference is lost. Whatever comes clear of the slab is taken out of the cell, and its energy is corrected for the rest of its way by calculating it and the slab apart. The run ends 60 fs after the last atom had 1 eV or was on its way out, or at a limit of time or steps. It goes on for up to 510 fs after the hardest collision while a halogen, or a projectile heavier than He, is driven in and most of the energy is potential, since it may then rebound. If a bond has changed, an atom other than H is over 2 Å from its place, or the slab has gained or lost an atom, it's then relaxed with its back held, which is a sudden quench.", "surface": "The slab was cut from the bulk crystal, with 7 atomic layers and an H-capped back. The lowest 2 layers and their H are held. For this impact it was repeated sideways, to 2 times the area and thickened by 2.7 Å of its crystal. The cell is Si₁₄₄F₁₆H₃₂, over 236 Å², and 13.2 Å thick. Here only 64 atoms count as its back, and the rest are free.", "known_errors": "This is one trajectory, and no yield or mean. The first collision changes smoothly with the aim and the energy, but what leaves and what damage stays can change wholly with a shift of a few tenths of an Å, as a real surface's vibrations would bring. The surface is undamaged, where one under a plasma is soon disordered. The electrons stay in their ground state, so an ion's neutralisation energy and any heating of the electrons are left out. Along the part of its path that lies no more than 1 Å outside the slab, Lindhard and Scharff's formula puts the projectile's loss to them at 3.3 eV (7% of its energy), which is only a rough guide for so slow an atom. The usual cells' sizes and frictions were tested with the learned potential NEP89 and a ZBL repulsion, on 780 impacts of Ar at 25 to 75 eV on 13 surfaces, against cells of about 800 to 1,500 atoms, which for the amorphous ones were wider but no deeper. The projectile's fate was the same in 97%, and the energy that it kept differed by a mean 0.4% of the impact's. Where either cell lost an atom off its top, both lost as many in about 70%. The counts of broken bonds differed by 28% of their mean. This sort of impact hasn't been checked against measurements.", "depths": "Depths count down from the host's top, which is the highest atom of its own elements in the slab at rest, outside any loose molecule, and are negative above that. Bonds are judged by distance.", "first_atoms_near_the_line_of_flight_in_r²SCAN": [{"atom": "F", "depth_Å": -1.52, "off_the_line_by_Å": 1.84, "bonded_to": "1 Si", "its_shortest_bond_Å": 1.61, "Bader_charge_e": -0.84}, {"atom": "F", "depth_Å": -1.52, "off_the_line_by_Å": 1.23, "bonded_to": "1 Si", "its_shortest_bond_Å": 1.61, "Bader_charge_e": -0.84}, {"atom": "Si", "depth_Å": 0.0, "off_the_line_by_Å": 0.43, "bonded_to": "3 Si and 1 F", "its_shortest_bond_Å": 1.61, "Bader_charge_e": 0.89}, {"atom": "Si", "depth_Å": 1.19, "off_the_line_by_Å": 1.02, "bonded_to": "4 Si", "its_shortest_bond_Å": 2.35}], "outcome_in_r²SCAN": "The Ar is reflected, and keeps 0.74 eV (1.5% of its energy). Knocked off the top: F. Once relaxed, atoms of the slab that have moved by over 1 Å: 4 Si and 1 F (the deepest began 2.7 Å beneath the host's top), of which 1 took a like atom's place. The furthest move is 2.44 Å. Bonds between its remaining atoms that are broken: 5 Si–Si. New ones: 5 Si–Si (2.31 to 2.47 Å).", "the_trajectory_in_r²SCAN": {"fs": 535, "steps": 237, "the_projectile's_greatest_depth_Å": 0.97, "its_closest_approaches_Å": {"F": 1.56, "Si": 1.59}, "falls_to_a_lower_electronic_state": ["0.29 eV at 93 fs, of which 0.21 went back into motion"], "what_came_clear": [{"what": "F", "through": "the top", "clear_after_fs": 106, "from_depths_Å": [-1.5], "kinetic_energy_far_away_eV": 3.81, "degrees_from_the_normal": 59, "cost_of_the_rest_of_its_way_when_taken_out_eV": 0.88}, {"what": "Ar", "through": "the top", "clear_after_fs": 424, "kinetic_energy_far_away_eV": 0.74, "degrees_from_the_normal": 24, "turned_by_degrees": 102, "cost_of_the_rest_of_its_way_when_taken_out_eV": 0.0}], "greatest_kinetic_energy_of_one_of_the_slab's_atoms_eV": {"Si": {"in_the_trajectory": 7.18, "from_a_head-on_collision_of_two_free_atoms": 48.48}, "F": {"in_the_trajectory": 11.97, "from_a_head-on_collision_of_two_free_atoms": 43.68}}, "where_the_energy_is_at_the_end_eV": {"the_motion_of_all_that_left": 4.55, "the_motion_of_all_that_stayed": 9.57, "potential_energy": 18.26, "taken_up_by_friction": 17.77, "lost_in_changes_of_electronic_state": 0.08, "lost_by_the_total's_error": -0.23}, "some_steps": {"columns": ["fs", "the projectile's depth, Å", "its kinetic energy, eV", "its nearest atom, Å", "the slab's kinetic energy, eV", "the potential energy, eV"], "rows": [[0.8, -4.03, 50.02, "F 3.27", 0.0, -0.02], [5.0, -3.66, 50.0, "F 2.97", 0.0, 0.0], [9.2, -3.28, 49.9, "F 2.74", 0.0, 0.11], [13.4, -2.91, 49.45, "F 2.31", 0.01, 0.56], [17.6, -2.55, 48.26, "F 2.01", 0.1, 1.66], [21.9, -2.19, 47.45, "F 1.97", 0.53, 2.05], [26.2, -1.84, 47.71, "F 2.20", 1.0, 1.31], [30.5, -1.5, 46.02, "F 1.99", 1.27, 2.73], [42.4, -0.56, 23.6, "Si 1.60", 14.27, 12.17], [53.2, 0.11, 19.95, "Si 2.26", 19.07, 11.03], [107.4, 0.58, 2.54, "Si 2.55", 17.28, 24.67], [257.0, -1.22, 0.69, "F 3.28", 11.1, 27.27], [421.3, -4.05, 0.74, "F 3.63", 10.17, 22.25], [463.3, null, null, null, 9.68, 21.16], [505.3, null, null, null, 9.58, 19.4]]}}, "the_hardest_collision": {"about": "The step with the greatest force on the projectile, before anything had left. Its potential energy counts from the slab at rest and the projectile far away, and is a single point in each method on r²SCAN's structures. ", "fs": 42.4, "depth_Å": -0.56, "nearest_atom": "Si", "distance_Å": 1.6, "r²SCAN_force_eV_per_Å": 30.9, "the_projectile's_kinetic_energy_eV": 23.6, "potential_energy_eV": {"r²SCAN": 12.17, "r²SCAN+rVV10": 12.01, "PBEsol": 11.42, "RPBE": 12.53, "HSE06": 12.27}, "the_methods'_spread": "1.11 eV, which is 2% of the impact's energy"}, "afterwards": {"about": "The slab was relaxed in r²SCAN to forces of 0.04 eV/Å, which can leave a few tenths of an eV of strain. The lasting energy is that of this slab, and of each atom or group that was taken out, relaxed and at rest, over the untouched slab's and the free projectile's. The other methods' are single points on r²SCAN's structures. One k-point couples the damage to its periodic images, so each method's value includes +0.45 eV, by which a shifted 2×2 mesh changes r²SCAN's on the same structures. Each atom's places are those of its periodic image that began nearest the first contact, which needn't be the one that was pushed.", "lasting_energy_eV (negative is downhill)": {"r²SCAN": 9.38, "r²SCAN+rVV10": 9.41, "PBEsol": 9.24, "RPBE": 8.87}, "methods_on_its_sign": "they agree", "starting_places_with_no_like_atom_within_1_Å": "3 Si and 2 F", "net_moment_before_and_after_μB": [0.0, 1.0], "the_furthest_moves_of_over_1_Å": ["Si from -5.09 -1.22 0.00 to -6.83 0.47 -0.33", "Si from -6.80 0.49 0.00 to -8.42 1.10 1.26", "Si from -7.30 -1.73 -2.67 to -5.72 -1.07 -1.65", "F from -7.19 0.87 1.51 to -8.64 0.41 2.68", "Si from -6.00 -3.03 -1.19 to -6.64 -3.14 -2.03"]}, "starting_structure": {"about": "36 atoms at and beneath the first contact, relaxed in r²SCAN. All places are in Cartesian Å, with x and y from the aim, and z from the host's top. The line of flight crosses x = y = 0 at z = 3.50.", "cell": [[10.872, 10.872, 0.0], [-10.872, 10.872, 0.0], [0.0, 0.0, 27.2]], "r²SCAN_gap_on_these_k-points_eV": 1.16, "atoms": ["F -2.00 1.12 1.52", "F -4.72 -1.60 1.52", "F 0.72 3.84 1.52", "F 0.96 -1.85 1.51", "F -1.75 -4.56 1.51", "F 3.68 0.87 1.51", "F -4.47 3.59 1.51", "Si -2.38 1.50 0.00", "Si 1.35 -2.23 0.00", "Si -5.09 -1.22 0.00", "Si -1.37 -4.94 0.00", "Si -4.09 3.21 0.00", "Si 0.34 4.22 0.00", "Si 4.07 0.49 0.00", "Si 3.06 -3.94 0.00", "Si -6.80 0.49 0.00", "Si -3.29 -0.31 -1.19", "Si -0.57 2.41 -1.19", "Si -6.00 -3.03 -1.19", "Si -0.45 -3.14 -1.20", "Si 2.26 -0.42 -1.20", "Si -5.89 2.30 -1.20", "Si -3.17 5.02 -1.20", "Si -1.87 -1.72 -2.46", "Si 0.85 1.00 -2.46", "Si -4.59 0.99 -2.67", "Si -1.87 3.71 -2.67", "Si 0.85 -4.44 -2.67", "Si 3.57 -1.73 -2.67", "Si -0.51 -0.37 -3.85", "Si -3.23 -3.08 -3.85", "Si 2.21 2.35 -3.85", "Si -3.23 2.35 -4.00", "Si 2.21 -3.08 -4.00", "Si -1.84 0.97 -5.28", "Si 0.83 -1.70 -5.28"]}, "run_times": ["r²SCAN relaxation in VASP (192 atoms): 1,748 s on 32 vCPUs (AMD EPYC).", "single points of a free atom or molecule in VASP, in several spin states (r²SCAN), 2 runs (1 atoms): 32 to 80 s each on 16 vCPUs (AMD EPYC).", "a leg of a r²SCAN trajectory in VASP, 10 runs (193 atoms): 3,658 to 13,340 s each on 32 vCPUs (AMD EPYC, Intel Xeon).", "single points in VASP (r²SCAN, r²SCAN+rVV10, PBEsol, RPBE), 3 runs (191 to 193 atoms): 603 to 1,023 s each on 32 vCPUs (AMD EPYC, Intel Xeon).", "single points of a free atom or molecule in VASP, in several spin states (r²SCAN, r²SCAN+rVV10, PBEsol, RPBE), 2 runs (1 atoms): 54 to 267 s each on 16 vCPUs (AMD EPYC).", "r²SCAN relaxation in VASP, after an impact (191 atoms): 5,658 s on 32 vCPUs (Intel Xeon).", "single point in VASP (r²SCAN), 2 runs (191 to 192 atoms): 1,005 to 1,129 s each on 32 vCPUs (AMD EPYC, Intel Xeon).", "r²SCAN single point in VASP, with Bader's charges by critic2 (192 atoms): 302 s on 32 vCPUs (Intel Xeon).", "single points in VASP (r²SCAN, HSE06), 2 runs (192 to 193 atoms): 2,060 to 2,377 s each on 32 vCPUs (AMD EPYC).", "single points of a free atom or molecule in VASP, in several spin states (r²SCAN, HSE06) (1 atoms): 52 s on 16 vCPUs (AMD EPYC)."]}